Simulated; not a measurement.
{"title": "Diffusion of Si through MoP, as an interstitial", "series": ["Guests in MoP, between the sites", "Si in conducting borides, oxides and phosphides, between the sites"], "method": "Plane-wave PAW DFT in our DFT code, in a neutral periodic cell of the ideal crystal, of fixed size, at 0 K, with no zero-point energy or spin–orbit coupling. The learned potential PET-OMat-S 1.0 proposed starting structures, and gives none of the values. r²SCAN relaxed them with quicker settings: a 2×2×2 k-mesh, a smearing of 0.2 eV, coarser grids, larger cores for a host's late metals, and plane waves that fade out around 390 eV. r²SCAN's energies are single points at those structures, on a 5×5×5 mesh (interpolated from a coarser one) with that cutoff at 450 eV and a search for lower electronic and magnetic states, and are extrapolated from a smearing of 0.1 eV to none. PBEsol, RPBE and optB86b-vdW gave single points on the coarse mesh, with spin only where r²SCAN has moments and with those structures stretched to each one's own lattice, and take r²SCAN's correction for the mesh. HSE06 did likewise at r²SCAN's lattice, for r²SCAN's lowest form and highest saddle alone, though a hybrid on so coarse a mesh is unreliable in a conductor.", "search": "The potential found 8 forms and tried 29 paths between them. r²SCAN then made 11 relaxations, screened the saddles that could matter by single points, and made 2 climbing-image elastic bands, from bent starts. No saddle's vibrations were calculated. The search lets the guest push out a host atom that stays near, but adds no other defect to the ideal crystal. This is diffusion through the perfect lattice, while in a real film grain boundaries are often much faster.", "definitions": "The migration barrier is the highest saddle of the lowest path found on which the guest can travel without end, over the defect's lowest form. The highest saddle over the guest's own element is the solution energy plus the barrier. The guest comes from diamond-cubic Si. A relaxation volume is by how much the defect would swell the crystal at a fixed shape (which the bulk modulus also assumes), and directions are on the conventional cell's three axes.", "known_errors": "Interstitials' barriers in compounds haven't been checked against measurements. In tests, a final mesh 1.6 times as dense moved 9 barriers by 0.01 eV on average (0.4% of their size, and 0.03 eV at most), and 21 vacancies' formation energies by 0.03 eV on average (1.4% of their size, and 0.13 eV at most). Cells of twice the size moved 14 barriers by 0.09 eV on average (3.0% of their size, and 0.39 eV at most), and 12 vacancies' formation energies by 0.07 eV on average (2.3% of their size, and 0.29 eV at most). VASP in our DFT code's place moved 7 barriers by 0.01 eV on average (0.3% of their size, and 0.02 eV at most), and 4 vacancies' formation energies by 0.01 eV on average (0.3% of their size, and 0.02 eV at most). The search can miss a lower path or form. Of 53 routes that a test searched again, twice as hard and with other potentials, 4 ended with a saddle or a resting form over 0.1 eV lower, and 2 with one that much higher, by up to 23% of the barrier. ", "host": {"name": "MoP", "structure": "WC type", "space_group": "P-6m2 (187)", "r²SCAN lattice constants, Å": [3.236, 3.236, 3.181], "r²SCAN bulk modulus, GPa": 233, "supercell": "128 sites, at least 12.73 Å from their images", "formation energy, eV per atom": {"r²SCAN": -0.71, "PBEsol": -0.76, "RPBE": -0.63, "optB86b-vdW": -0.69}, "r²SCAN mean Bader charges, e": {"Mo": 0.81, "P": -0.81}, "r²SCAN chemical potentials, in eV from the pure elements'": {"Mo-rich": {"Mo": 0.0, "P": -1.41}, "P-rich": {"Mo": -1.41, "P": 0.0}}}, "values": {"migration barrier, eV": {"r²SCAN": 1.07, "PBEsol": 0.94, "RPBE": 0.84, "optB86b-vdW": 0.86, "HSE06": 1.05}, "solution energy, eV": {"r²SCAN": 4.69, "PBEsol": 4.64, "RPBE": 4.61, "optB86b-vdW": 4.75}, "highest saddle over the guest's own element, eV": {"r²SCAN": 5.75, "PBEsol": 5.59, "RPBE": 5.45, "optB86b-vdW": 5.61}, "directions": "That barrier is for travel along [0 0 1] or any equivalent.", "migration barrier in all three dimensions, eV": {"r²SCAN": 1.36, "PBEsol": 1.16, "RPBE": 1.16, "optB86b-vdW": 1.23}, "agreement": "r²SCAN, PBEsol, RPBE and optB86b-vdW put the migration barrier from 0.84 to 1.07 eV, a spread of 21% of r²SCAN's value."}, "rates": {"about": "Each is log₁₀ of a rate in s⁻¹, as ν exp(−E/kT) with that functional's energy. ν is 8.6 THz, the frequency in a sine-shaped well of the limiting hop's r²SCAN height, length and mass. That leaves out the entropy and the number of equivalent hops, which can add two or more decades, and an error of 0.1 eV is 0.75 decades at 400 °C.", "one interstitial's passages over the highest saddle": {"100 °C": {"r²SCAN": -1.5, "PBEsol": 0.2, "RPBE": 1.6, "optB86b-vdW": 1.3}, "400 °C": {"r²SCAN": 4.9, "PBEsol": 5.9, "RPBE": 6.7, "optB86b-vdW": 6.5}, "800 °C": {"r²SCAN": 7.9, "PBEsol": 8.5, "RPBE": 9.0, "optB86b-vdW": 8.9}}}, "the lowest form, in r²SCAN": {"form": "The guest lies off the sites, 1.87 Å from the nearest.", "guest's nearest atoms' distances, Å": {"P": [2.14, 2.14, 2.15], "Mo": [2.48, 2.48, 2.48, 2.48, 2.48, 2.48]}, "guest's Bader charge, e": 1.16, "guest's Bader volume, Å³": 7.8, "guest's moment, μB": 0.0, "relaxation volume, Å³": 14.0, "atoms around the guest (x y z from it, Å)": "P -0.01 -2.14 0.00; P 1.85 1.08 0.00; P -1.86 1.07 0.00; Mo 1.65 -0.95 1.58; Mo 0.00 1.91 1.58; Mo -1.65 -0.95 1.58; Mo 1.65 -0.95 -1.59; Mo 0.00 1.90 -1.58; Mo -1.65 -0.95 -1.58"}, "the highest saddle, in r²SCAN": {"on a hop in which": "the guest moves 1.59 Å", "guest's nearest atoms' distances, Å": {"P": [2.22, 2.22, 2.22], "Mo": [2.29, 2.29, 2.29]}, "guest's Bader charge, e": 1.39, "guest's Bader volume, Å³": 7.3, "guest's moment, μB": 0.0, "relaxation volume, Å³": 16.7, "atoms around the guest (x y z from it, Å)": "P 1.77 1.02 0.87; P 0.00 -2.04 0.87; P -1.77 1.02 0.86; Mo 1.87 -1.08 -0.75; Mo -1.88 -1.08 -0.75; Mo 0.00 2.16 -0.75; P 0.00 -1.87 -2.31; P 1.62 0.94 -2.31; P -1.63 0.94 -2.30; Mo 1.63 -0.94 2.41; Mo 0.00 1.89 2.41; Mo -1.64 -0.94 2.41"}, "path": {"about": "Energies here are r²SCAN's with the quicker settings, over form A, which is the lowest with the final ones. These hops can be repeated without end, and each round advances the guest by 3.18 Å along [0 0 1] on average.", "forms": {"A": {"energy, eV": 0.0, "form": "The guest lies off the sites, 1.87 Å from the nearest."}, "B": {"energy, eV": 0.71, "form": "The guest lies off the sites, 1.86 Å from the nearest."}}, "hops": [{"from": "A", "to": "B", "in which": "the guest moves 1.59 Å", "top, eV": 1.09}, {"from": "B", "to": "A", "in which": "the guest moves 1.59 Å", "top, eV": 1.09}]}, "run_times": ["r²SCAN relaxation of the perfect supercell, in our DFT code (128 atoms): 72 s on 16 vCPUs (AMD EPYC).", "r²SCAN single points at the full cutoff, on the fine mesh with a search for lower electronic states, and on the coarse mesh, in our DFT code, 2 runs (128 to 129 atoms): 1,116 to 2,542 s each on 16 vCPUs (Intel Xeon).", "single points in PBEsol, RPBE, optB86b-vdW, in our DFT code, 2 runs (128 to 129 atoms): 131 to 2,132 s each on 8 vCPUs (AMD EPYC, Intel Xeon).", "relaxations of a reference crystal or molecule in each functional, in our DFT code, 8 runs (1 to 8 atoms): 5 to 62 s each on 8 vCPUs (AMD EPYC).", "a search for forms and paths with the learned potential PET-OMat-S 1.0, which only proposes structures (129 atoms): 587 s on 8 vCPUs (Intel Xeon).", "a stretch of the search for the lowest path, which is many r²SCAN relaxations and elastic bands, in our DFT code (129 atoms): 1,221 s on 16 vCPUs (AMD EPYC).", "r²SCAN single points at the full cutoff, on the fine mesh with a search for lower electronic states, and on the coarse mesh, in our DFT code, 2 runs (129 atoms): 398 to 685 s each on 32 vCPUs (AMD EPYC).", "single points in HSE06, in our DFT code (129 atoms): 57 s on one H100."]}